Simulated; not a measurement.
{"series": "Adsorption of the hydrides of Si, P, S and Cl on Si(111), with one H on each top Si atom", "what_changes": "the element", "about": "These values are gathered from the members' own records, and the series may have further members that aren't given here. A pair of members is compared in the methods that have both. The methods disagree on it if two put it in opposite orders, each by more than any stated margin, and it's otherwise too close to tell if one is within that margin. Signs are counted likewise. A percentage is null where the mean size is within the margin. Agreement between methods doesn't show that they're right.", "quantities": [{"quantity": "adsorption energy, in eV", "methods_and_checks": ["Plane-wave PAW DFT, with one adsorbate in a periodic slab's cell. A learned potential proposed the poses, r²SCAN+rVV10 relaxed the best, and the other functionals took its lowest structure, which they relaxed again on metals and left as it was elsewhere, so another form may be lower in them. Each value is for the lowest structure found in which the adsorbate stays whole, counted from the clean slab and the free adsorbate, and is negative for binding. A member that reacted in every start, or in effect in its lowest structure, is missing. Reactions weren't searched for and no barrier was calculated, so a member with no remark on a lower product may be only metastable too. Members can also differ in their cell, as each one's coverage shows, and unlike surfaces in their slab's thickness and in how fully they're ended."], "members": [{"member": "SiH4", "note": "0.9 per nm²; no bond to the surface; its class is unchecked against measurements", "r²SCAN+rVV10": -0.12, "rev-vdW-DF2": -0.14, "RPBE-D3": -0.14, "HSE06-D3": -0.21, "ωB97M-V": -0.17}, {"member": "PH3", "note": "0.9 per nm²; no bond to the surface; its class is unchecked against measurements", "r²SCAN+rVV10": -0.12, "rev-vdW-DF2": -0.14, "RPBE-D3": -0.14, "HSE06-D3": -0.2, "ωB97M-V": -0.16}, {"member": "H2S", "note": "0.9 per nm²; no bond to the surface; its class is unchecked against measurements", "r²SCAN+rVV10": -0.12, "rev-vdW-DF2": -0.13, "RPBE-D3": -0.14, "HSE06-D3": -0.18, "ωB97M-V": -0.14}, {"member": "HCl", "note": "0.9 per nm²; no bond to the surface; its class is unchecked against measurements", "r²SCAN+rVV10": -0.12, "rev-vdW-DF2": -0.13, "RPBE-D3": -0.14, "HSE06-D3": -0.17, "ωB97M-V": -0.12}], "agreement": {"margin": 0.05, "all methods": {"on_each_member's_sign": {"agree": 4, "disagree": 0}, "on_each_pair's_order": {"agree": 0, "disagree": 0, "too_close_to_tell": 6}}, "rev-vdW-DF2 against r²SCAN+rVV10": {"on_each_member's_sign": {"agree": 4, "disagree": 0}, "on_each_pair's_order": {"agree": 0, "disagree": 0, "too_close_to_tell": 6}, "mean_difference": -0.015, "mean_absolute_difference_as_percent_of_the_mean_size": 12.5, "mean_absolute_difference_in_changes_between_members_as_percent_of_their_mean_size": null}, "RPBE-D3 against r²SCAN+rVV10": {"on_each_member's_sign": {"agree": 4, "disagree": 0}, "on_each_pair's_order": {"agree": 0, "disagree": 0, "too_close_to_tell": 6}, "mean_difference": -0.02, "mean_absolute_difference_as_percent_of_the_mean_size": 16.7, "mean_absolute_difference_in_changes_between_members_as_percent_of_their_mean_size": null}, "HSE06-D3 against r²SCAN+rVV10": {"on_each_member's_sign": {"agree": 4, "disagree": 0}, "on_each_pair's_order": {"agree": 0, "disagree": 0, "too_close_to_tell": 6}, "mean_difference": -0.07, "mean_absolute_difference_as_percent_of_the_mean_size": 58.3, "mean_absolute_difference_in_changes_between_members_as_percent_of_their_mean_size": null}, "ωB97M-V against r²SCAN+rVV10": {"on_each_member's_sign": {"agree": 4, "disagree": 0}, "on_each_pair's_order": {"agree": 0, "disagree": 0, "too_close_to_tell": 6}, "mean_difference": -0.0275, "mean_absolute_difference_as_percent_of_the_mean_size": 22.9, "mean_absolute_difference_in_changes_between_members_as_percent_of_their_mean_size": null}}}]}